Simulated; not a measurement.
{"solid": "MoF5", "about": "A crystal that was tested as a rival to conductors in their atomic layer deposition. It may be unstable, or no solid at these temperatures. It was relaxed from a database's structure, with no shaking. No other forms were searched, so this needn't be the lowest or the usual one.", "method": "Plane-wave PAW DFT, with no Hubbard U or spin–orbit coupling. rev-vdW-DF2 made the structures, and the other functionals are single points on those. Each energy had a search for lower electronic states, and is extrapolated to no smearing. optB88-vdW is close kin to rev-vdW-DF2, so their agreement shows little, and RPBE has no dispersion, which leaves layered and molecular crystals strained or unbound. Every functional's thermal terms come from rev-vdW-DF2's harmonic phonons (by phonopy), at a fixed volume, with no electronic, magnetic or configurational entropy. Melting, sublimation and other changes of phase are ignored.", "lab_check": "This sort of solid hasn't been checked against measurements here.", "formation_in_eV_an_atom": {"from": "solid Mo and F₂ as an ideal gas at 1 bar", "static_energy": {"rev-vdW-DF2": -2.533, "r²SCAN+rVV10": -2.703, "optB88-vdW": -2.615, "RPBE": -2.397}, "agreement_on_that": "The methods agree on the sign, and range over 0.31 eV an atom, or 12% of their mean.", "enthalpy_at_298_K": {"rev-vdW-DF2": -2.515, "r²SCAN+rVV10": -2.684, "optB88-vdW": -2.597, "RPBE": -2.378}, "free_energy_at_200_°C": {"rev-vdW-DF2": -2.215, "r²SCAN+rVV10": -2.384, "optB88-vdW": -2.296, "RPBE": -2.078}, "free_energy_at_300_°C": {"rev-vdW-DF2": -2.153, "r²SCAN+rVV10": -2.323, "optB88-vdW": -2.235, "RPBE": -2.017}, "free_energy_at_400_°C": {"rev-vdW-DF2": -2.093, "r²SCAN+rVV10": -2.262, "optB88-vdW": -2.175, "RPBE": -1.956}}, "in_rev-vdW-DF2": {"space_group": "C2/m (12)", "volume_in_Å³_an_atom": 14.82, "shortest_distances_in_Å": {"F–F": 2.6, "F–Mo": 1.826}, "structure": {"cell": {"a_Å": 8.634, "b_Å": 8.634, "c_Å": 5.183, "alpha": 93.337, "beta": 93.337, "gamma": 112.248}, "fractional_positions": "Mo 0.2034 0.7966 0.0000; Mo 0.7966 0.2034 0.0000; Mo 0.7422 0.7422 0.2499; Mo 0.2578 0.2578 0.7501; F 0.8653 0.8653 0.5430; F 0.1347 0.1347 0.4570; F 0.6681 0.6681 0.9109; F 0.3319 0.3319 0.0891; F 0.7206 0.5355 0.3580; F 0.4645 0.2794 0.6420; F 0.2794 0.4645 0.6420; F 0.5355 0.7206 0.3580; F 0.9747 0.7719 0.1289; F 0.2281 0.0253 0.8711; F 0.0253 0.2281 0.8711; F 0.7719 0.9747 0.1289; F 0.2892 0.9194 0.3108; F 0.0806 0.7108 0.6892; F 0.7108 0.0806 0.6892; F 0.9194 0.2892 0.3108; F 0.1776 0.5917 0.1215; F 0.4083 0.8225 0.8785; F 0.8225 0.4083 0.8785; F 0.5917 0.1776 0.1215"}, "phonons": {"atoms_in_the_supercell": 48, "highest_in_cm⁻¹_with_no_LO–TO_splitting": 757, "zero_point_energy_in_eV_an_atom": 0.055, "entropy_at_298_K_in_J/K_a_mole_of_formula_units": 165.4}}, "Kohn–Sham_gap_in_eV_on_the_k-mesh,_which_can_miss_the_band_edges_or_a_crossing": {"rev-vdW-DF2": 0.27, "r²SCAN+rVV10": 0.8, "optB88-vdW": 0.32, "RPBE": 0.37}, "moments_in_μB": {"rev-vdW-DF2": {"largest_on_an_atom": 0.71, "net_a_formula_unit": 0.0}, "r²SCAN+rVV10": {"largest_on_an_atom": 0.78, "net_a_formula_unit": 0.0}, "optB88-vdW": {"largest_on_an_atom": 0.72, "net_a_formula_unit": 0.0}, "RPBE": {"largest_on_an_atom": 0.74, "net_a_formula_unit": 0.0}}, "doubts": ["Only collinear magnetic orders that fit this cell were searched. Without a U these functionals describe such a salt's open d shells poorly.", "Some of these results are doubtful; see the notes after them."], "notes_on_the_results": {"doubts": ["4.8% of its modes are imaginary, down to 97i cm⁻¹, so either this structure would distort or the supercell or its k-mesh is too small. They count as 50 cm⁻¹, which makes its entropy doubtful."]}, "run_times": ["rev-vdW-DF2 relaxation of a crystal, 2 runs (24 atoms): 16 to 18 s each on 16 vCPUs (AMD EPYC).", "rev-vdW-DF2 single point, with a search for lower electronic states, 2 runs (24 atoms): 39 to 46 s each on 16 vCPUs (AMD EPYC).", "r²SCAN+rVV10 single point, with a search for lower electronic states (24 atoms): 38 s on 16 vCPUs (AMD EPYC).", "optB88-vdW single point, with a search for lower electronic states (24 atoms): 30 s on 16 vCPUs (AMD EPYC).", "RPBE single point, with a search for lower electronic states (24 atoms): 25 s on 16 vCPUs (AMD EPYC).", "rev-vdW-DF2 forces for phonopy's finite displacements, in the DFT code (48 atoms): 238 s on 16 vCPUs (AMD EPYC)."]}